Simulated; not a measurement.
{"subject": "Diffusion of Cl along the coincidence interface of Ir(111) with two sheets of graphene", "series": ["Solutes and the host's own atoms diffusing along the coincidence interface of Ir(111) with two sheets of graphene, in which the moving element changes", "Diffusion of Cl along interfaces of Ir (fcc), in which the liner or cap changes"], "method": "Plane-wave PAW r²SCAN+rVV10, at a cutoff of 570 eV, with no spin–orbit coupling, zero-point energy, tunnelling or entropy. The periodic cell has 142 sites and one defect, 9.8 Å from its images. Its size is fixed, as are the atoms at its second interface, 14.4 Å away through the Ir and 6.8 Å on the other side. The sheets were kept from sliding as a whole. The perfect crystal's cell has 108 sites, and meshes that are about as dense. A learned potential proposed the defect's forms and the hops between them, some of several atoms at once, from 4.5 Å into the Ir, where heights are negative, to 1.0 Å beyond the interface. The guest wasn't tried on the sites of the C or inside that, where it may lie lower. An optimiser of ours then relaxed on r²SCAN+rVV10's forces the forms that might be lowest, and the forms and saddles of the lowest routes, aiming at 0.03 eV/Å, on 6 k-points and with a Gaussian smearing of 0.25 eV. Those runs had no spin. Hops in which atoms pass from site to site in a ring round the cell were left out. Each relaxed hop was traced from end to end, in steps that move no atom by more than about 1 Å, so a short one may have no points but its ends and its top. No frequencies were calculated. Each energy is a single point on 36 k-points, with a search for lower electronic states, extrapolated from a smearing of 0.15 eV. There the program solves a few k-points and interpolates to the rest, and the search's trials take a coarser mesh. The other methods are such single points on r²SCAN+rVV10's deciding structures, on 36 k-points, scaled to their own volume of Ir: rev-vdW-DF2 (390 eV, lengths × 1.0068) and RPBE+D4 (390 eV, lengths × 0.9969). Lengths, charges and moments are r²SCAN+rVV10's. A route is a chain of hops that carries Cl on without end, at least partly along the named direction, and its migration barrier is its highest point over that defect's lowest form. A guest and its vacancy or extra atom travel together, within about half the cell's width, so routes on which they part are left out. Each activation energy counts from the lowest state in its own cell, so where the interface binds the mover it can have a higher one than the crystal and still carry more. An activation energy adds the cost of forming that defect from the lowest state of Cl in the same cell, with the host's atoms taken from or given to the perfect crystal.", "known_errors": "In random cases without a gap, a second search, twice as hard and on another potential, changed the easiest direction's value by 0.03 eV on average (2% of the mean value), and by over 0.1 eV in 4 of 32, and the other direction's by 0.02 eV on average (1% of the mean value), and by over 0.1 eV in 3 of 32. In tests, mostly of metals' grain boundaries, a new search in a cell of about twice the area changed the easiest direction's value by 0.15 eV on average (8% of the mean value), and by over 0.1 eV in 7 of 12, and the other direction's by 0.13 eV on average (6% of the mean value), and by over 0.1 eV in 3 of 11. One ordered boundary or interface at 0 K isn't a real one, which is more disordered and has many routes.", "lab_check": "This sort missed its lab check, of activation energies along wires' interfaces. Differences between liners or caps were off by 0.39 eV, or 128% of their measured size. Real liners and caps are often amorphous, and ours are crystals.", "clean_interface": {"method": "r²SCAN+rVV10", "surface_cells_of_wire_and_partner": [13, 16], "angle_between_their_shortest_lattice_vectors_deg": 13.9, "wire_strain_percent": 0, "partner_principal_strains_percent": [-0.5, -0.5], "wire_thickness_A": 14.4, "partner_thickness_A": 6.8, "wire_atoms_in_a_full_layer": 13, "wire_atoms_added_at_the_interface": 0, "wires_outer_layers": [{"atoms": 13, "spacing_from_the_partners_first_layer_A": 3.46}], "pairs_across_the_interface": {"Ir-C": {"shortest_A": 3.44}}, "work_of_separation_J_m2": 0.58, "work_of_parting_one_layer_within_the_wire_J_m2": 6.01, "found_by": "learned potentials' searches over translations and the number of the wire's atoms, with the lowest forms relaxed in r²SCAN+rVV10. The orientation and termination were chosen, and the interface was kept sharp."}, "doubts": ["Some of these results are doubtful; see the notes after them."], "in_the_perfect_crystal": [{"defect": "Cl on a site", "searched": {"PET-MAD": {"starts": 5, "forms": 1}, "r²SCAN+rVV10": {"forms": 1}}, "forms": [{"form": "A", "Cl": {"neighbours_A": {"Ir": [2.34, 2.34, 2.34]}, "next_atom_beyond_those_A": 2.82, "Voronoi_volume_A3": 14.5, "from_the_nearest_Ir_site_A": 0.57, "Bader_charge_e": -0.31}, "over_the_lowest_form_eV": {"r²SCAN+rVV10": 0.0}}], "lowest_form_over_the_lowest_state_of_Cl_here_eV": {"r²SCAN+rVV10": 0.03, "rev-vdW-DF2": 0.0, "RPBE+D4": 0.0}}, {"defect": "Cl in place of Ir, with one Ir vacancy", "searched": {"PET-MAD": {"starts": 26, "forms": 10, "paths": 223}, "r²SCAN+rVV10": {"forms": 2, "paths": 1, "further_tops_looked_at": 6}}, "forms": [{"form": "A", "Cl": {"neighbours_A": {"Ir": [2.39, 2.39, 2.39, 2.39]}, "next_atom_beyond_those_A": 3.06, "Voronoi_volume_A3": 17.5, "from_the_nearest_Ir_site_A": 1.35, "Bader_charge_e": -0.37}, "emptiest_Ir_site_before_it_was_emptied": {"neighbours_A": {"Ir": [2.71, 2.71, 2.71, 2.71, 2.71, 2.71, 2.71, 2.71, 2.71, 2.71, 2.71, 2.71]}, "next_atom_beyond_those_A": 3.83, "Voronoi_volume_A3": 14.1}, "nearest_atom_to_that_site_now_A": 1.36, "Cl_to_that_A": 1.36, "over_the_lowest_form_eV": {"r²SCAN+rVV10": 0.0}}, {"form": "B", "Cl": {"neighbours_A": {"Ir": [2.35, 2.36, 2.36]}, "next_atom_beyond_those_A": 2.81, "Voronoi_volume_A3": 14.6, "from_the_nearest_Ir_site_A": 0.56, "Bader_charge_e": -0.32}, "emptiest_Ir_site_before_it_was_emptied": {"neighbours_A": {"Ir": [2.71, 2.71, 2.71, 2.71, 2.71, 2.71, 2.71, 2.71, 2.71, 2.71, 2.71, 2.71]}, "next_atom_beyond_those_A": 3.83, "Voronoi_volume_A3": 14.1}, "nearest_atom_to_that_site_now_A": 2.63, "Cl_to_that_A": 4.71, "over_the_lowest_form_eV": {"r²SCAN+rVV10": 1.83}}], "lowest_form_over_the_lowest_state_of_Cl_here_eV": {"r²SCAN+rVV10": 0.0, "rev-vdW-DF2": 0.11, "RPBE+D4": 0.78}, "main_hops": [{"hop": 1, "between_forms": ["A", "B"], "atoms_that_move_A": [["Ir", 2.6], ["Cl", 1.44]], "Cl_at_the_top": {"neighbours_A": {"Ir": [2.34, 2.38, 2.46, 2.49, 2.53]}, "next_atom_beyond_those_A": 3.0, "Voronoi_volume_A3": 15.8, "Bader_charge_e": -0.35}, "top_over_its_two_ends_eV": {"r²SCAN+rVV10": [3.3, 1.47]}, "top_over_the_lowest_form_eV": {"r²SCAN+rVV10": 3.3}}], "lowest_route_in_any_direction": {"hops_in_a_repeat": 4, "repeat_A": 2.72, "highest_hop": 1, "migration_barrier_eV": {"r²SCAN+rVV10": 3.3, "rev-vdW-DF2": 3.08, "RPBE+D4": 3.41}}}, {"defect": "Cl as an interstitial, or on a site beside an interstitial Ir atom", "not_calculated": "The learned potential put this defect's forms, and any routes that it found, over 1 eV above another's."}], "at_the_interface": [{"defect": "Cl on a site", "searched": {"PET-MAD": {"starts": 26, "forms": 11}, "r²SCAN+rVV10": {"forms": 6}}, "forms": [{"form": "A", "Cl": {"height_A": -0.72, "neighbours_A": {"Ir": [2.31, 2.32]}, "next_atom_beyond_those_A": 2.74, "Voronoi_volume_A3": 20.4, "from_the_nearest_Ir_site_A": 1.36, "Bader_charge_e": -0.38}, "over_the_lowest_form_eV": {"r²SCAN+rVV10": 0.0}}, {"form": "B", "Cl": {"height_A": -0.71, "neighbours_A": {"Ir": [2.31, 2.32]}, "next_atom_beyond_those_A": 2.75, "Voronoi_volume_A3": 20.4, "from_the_nearest_Ir_site_A": 1.36, "Bader_charge_e": -0.38}, "over_the_lowest_form_eV": {"r²SCAN+rVV10": 0.03}}, {"form": "C", "Cl": {"height_A": -0.76, "neighbours_A": {"Ir": [2.33, 2.34]}, "next_atom_beyond_those_A": 2.82, "Voronoi_volume_A3": 20.4, "from_the_nearest_Ir_site_A": 1.27, "Bader_charge_e": -0.39}, "over_the_lowest_form_eV": {"r²SCAN+rVV10": 0.06}}], "lowest_form_over_the_lowest_state_of_Cl_here_eV": {"r²SCAN+rVV10": 0.52, "rev-vdW-DF2": 0.51, "RPBE+D4": 0.74}}, {"defect": "Cl in place of Ir, with one Ir vacancy", "searched": {"PET-MAD": {"starts": 240, "forms": 235, "paths": 973}, "r²SCAN+rVV10": {"forms": 18, "paths": 15, "further_tops_looked_at": 15}}, "forms": [{"form": "A", "Cl": {"height_A": -1.0, "neighbours_A": {"Ir": [2.46, 2.51]}, "next_atom_beyond_those_A": 2.93, "Voronoi_volume_A3": 23.9, "from_the_nearest_Ir_site_A": 1.53, "Bader_charge_e": -0.45}, "emptiest_Ir_site_before_it_was_emptied": {"height_A": -1.73, "neighbours_A": {"Ir": [2.67, 2.67, 2.68, 2.71, 2.71, 2.71, 2.71, 2.71, 2.71]}, "next_atom_beyond_those_A": 3.63, "Voronoi_volume_A3": 17.5}, "nearest_atom_to_that_site_now_A": 1.55, "Cl_to_that_A": 1.55, "over_the_lowest_form_eV": {"r²SCAN+rVV10": 0.0}}, {"form": "B", "Cl": {"height_A": -1.01, "neighbours_A": {"Ir": [2.46, 2.52]}, "next_atom_beyond_those_A": 2.9, "Voronoi_volume_A3": 24.0, "from_the_nearest_Ir_site_A": 1.51, "Bader_charge_e": -0.45}, "emptiest_Ir_site_before_it_was_emptied": {"height_A": -1.73, "neighbours_A": {"Ir": [2.67, 2.68, 2.68, 2.71, 2.71, 2.71, 2.71, 2.71, 2.71]}, "next_atom_beyond_those_A": 3.52, "Voronoi_volume_A3": 17.4}, "nearest_atom_to_that_site_now_A": 1.57, "Cl_to_that_A": 1.57, "over_the_lowest_form_eV": {"r²SCAN+rVV10": 0.02}}, {"form": "C", "Cl": {"height_A": -1.0, "neighbours_A": {"Ir": [2.45, 2.52]}, "next_atom_beyond_those_A": 3.02, "Voronoi_volume_A3": 23.8, "from_the_nearest_Ir_site_A": 1.51, "Bader_charge_e": -0.45}, "emptiest_Ir_site_before_it_was_emptied": {"height_A": -1.73, "neighbours_A": {"Ir": [2.68, 2.68, 2.68, 2.71, 2.71, 2.71, 2.71, 2.71, 2.71]}, "next_atom_beyond_those_A": 3.46, "Voronoi_volume_A3": 17.4}, "nearest_atom_to_that_site_now_A": 1.57, "Cl_to_that_A": 1.57, "over_the_lowest_form_eV": {"r²SCAN+rVV10": 0.04}}, {"form": "D", "Cl": {"height_A": -1.01, "neighbours_A": {"Ir": [2.47, 2.5]}, "next_atom_beyond_those_A": 2.94, "Voronoi_volume_A3": 24.0, "from_the_nearest_Ir_site_A": 1.54, "Bader_charge_e": -0.45}, "emptiest_Ir_site_before_it_was_emptied": {"height_A": -1.73, "neighbours_A": {"Ir": [2.67, 2.68, 2.68, 2.71, 2.71, 2.71, 2.71, 2.71, 2.71]}, "next_atom_beyond_those_A": 3.52, "Voronoi_volume_A3": 17.4}, "nearest_atom_to_that_site_now_A": 1.54, "Cl_to_that_A": 1.54, "over_the_lowest_form_eV": {"r²SCAN+rVV10": 0.04}}, {"form": "E", "Cl": {"height_A": -1.02, "neighbours_A": {"Ir": [2.45, 2.52]}, "next_atom_beyond_those_A": 2.94, "Voronoi_volume_A3": 24.0, "from_the_nearest_Ir_site_A": 1.51, "Bader_charge_e": -0.45}, "emptiest_Ir_site_before_it_was_emptied": {"height_A": -1.73, "neighbours_A": {"Ir": [2.67, 2.68, 2.68, 2.71, 2.71, 2.71, 2.71, 2.71, 2.71]}, "next_atom_beyond_those_A": 3.52, "Voronoi_volume_A3": 17.4}, "nearest_atom_to_that_site_now_A": 1.55, "Cl_to_that_A": 1.55, "over_the_lowest_form_eV": {"r²SCAN+rVV10": 0.06}}], "lowest_form_over_the_lowest_state_of_Cl_here_eV": {"r²SCAN+rVV10": 1.21, "rev-vdW-DF2": 1.19, "RPBE+D4": 1.6}, "main_hops": [{"hop": 1, "between_forms": ["A", "A"], "atoms_that_move_A": [["Ir", 2.75], ["Cl", 1.4]], "Cl_at_the_top": {"height_A": -0.78, "neighbours_A": {"Ir": [2.32, 2.34]}, "next_atom_beyond_those_A": 2.73, "Voronoi_volume_A3": 19.6, "Bader_charge_e": -0.42}, "top_over_its_two_ends_eV": {"r²SCAN+rVV10": [2.09, 2.09]}, "top_over_the_lowest_form_eV": {"r²SCAN+rVV10": 2.09}}, {"hop": 2, "between_forms": ["one that isn't listed", "D"], "atoms_that_move_A": [["Ir", 2.75], ["Cl", 1.39]], "Cl_at_the_top": {"height_A": -0.78, "neighbours_A": {"Ir": [2.32, 2.34]}, "next_atom_beyond_those_A": 2.73, "Voronoi_volume_A3": 19.6, "Bader_charge_e": -0.42}, "top_over_the_lowest_form_eV": {"r²SCAN+rVV10": 2.09}}, {"hop": 3, "between_forms": ["E", "C"], "atoms_that_move_A": [["Ir", 2.74], ["Cl", 1.42]], "Cl_at_the_top": {"height_A": -0.76, "neighbours_A": {"Ir": [2.3, 2.34]}, "next_atom_beyond_those_A": 2.79, "Voronoi_volume_A3": 19.7, "Bader_charge_e": -0.42}, "top_over_its_two_ends_eV": {"r²SCAN+rVV10": [2.05, 2.08]}, "top_over_the_lowest_form_eV": {"r²SCAN+rVV10": 2.11}}, {"hop": 4, "between_forms": ["one that isn't listed", "one that isn't listed"], "atoms_that_move_A": [["Ir", 2.82]], "Ir_at_the_top": {"height_A": -1.78, "neighbours_A": {"Cl": [2.35], "Ir": [2.49, 2.63, 2.69, 2.78]}, "next_atom_beyond_those_A": 3.3, "Voronoi_volume_A3": 22.2, "Bader_charge_e": 0.1}, "top_over_the_lowest_form_eV": {"r²SCAN+rVV10": 2.12}}], "lowest_route_along_[-101]": {"hops_in_a_repeat": 15, "repeat_A": {"[-101]": 6.78, "[1-21]": 7.04}, "highest_hop": 4, "migration_barrier_eV": {"r²SCAN+rVV10": 2.12, "rev-vdW-DF2": 1.95, "RPBE+D4": 2.13}}, "lowest_route_along_[1-21]": {"hops_in_a_repeat": 15, "repeat_A": {"[-101]": 6.78, "[1-21]": 7.04}, "highest_hop": 4, "migration_barrier_eV": {"r²SCAN+rVV10": 2.12, "rev-vdW-DF2": 1.95, "RPBE+D4": 2.13}}}, {"defect": "Cl as an interstitial, or on a site beside an interstitial Ir atom", "searched": {"PET-MAD": {"starts": 163, "forms": 43, "paths": 215}, "r²SCAN+rVV10": {"forms": 7, "paths": 7, "further_tops_looked_at": 6}}, "forms": [{"form": "A", "Cl": {"height_A": -0.24, "neighbours_A": {"Ir": [2.28, 2.28, 2.3], "C": [2.63, 2.67, 2.72, 2.79, 2.85, 2.89]}, "next_atom_beyond_those_A": 3.34, "Voronoi_volume_A3": 16.6, "from_the_nearest_Ir_site_A": 2.15, "Bader_charge_e": -0.35}, "over_the_lowest_form_eV": {"r²SCAN+rVV10": 0.0}}, {"form": "B", "Cl": {"height_A": -0.23, "neighbours_A": {"Ir": [2.29, 2.29, 2.29], "C": [2.49, 2.75, 2.76, 2.76]}, "next_atom_beyond_those_A": 3.29, "Voronoi_volume_A3": 16.8, "from_the_nearest_Ir_site_A": 2.17, "Bader_charge_e": -0.35}, "over_the_lowest_form_eV": {"r²SCAN+rVV10": 0.02}}, {"form": "C", "Cl": {"height_A": -0.24, "neighbours_A": {"Ir": [2.28, 2.28, 2.3], "C": [2.55, 2.57]}, "next_atom_beyond_those_A": 2.86, "Voronoi_volume_A3": 16.8, "from_the_nearest_Ir_site_A": 2.14, "Bader_charge_e": -0.35}, "over_the_lowest_form_eV": {"r²SCAN+rVV10": 0.07}}, {"form": "D", "Cl": {"height_A": -0.22, "neighbours_A": {"Ir": [2.28, 2.28, 2.29], "C": [2.49, 2.62, 2.8]}, "next_atom_beyond_those_A": 2.88, "Voronoi_volume_A3": 16.8, "from_the_nearest_Ir_site_A": 2.17, "Bader_charge_e": -0.34}, "over_the_lowest_form_eV": {"r²SCAN+rVV10": 0.3}}], "lowest_form_over_the_lowest_state_of_Cl_here_eV": {"r²SCAN+rVV10": 0.0, "rev-vdW-DF2": 0.0, "RPBE+D4": 0.0}, "main_hops": [{"hop": 1, "between_forms": ["D", "B"], "atoms_that_move_A": [["Cl", 1.55]], "Cl_at_the_top": {"height_A": -0.14, "neighbours_A": {"Ir": [2.23, 2.24]}, "next_atom_beyond_those_A": 2.49, "Voronoi_volume_A3": 17.4, "Bader_charge_e": -0.35}, "top_over_its_two_ends_eV": {"r²SCAN+rVV10": [0.33, 0.6]}, "top_over_the_lowest_form_eV": {"r²SCAN+rVV10": 0.63}}, {"hop": 2, "between_forms": ["A", "one that isn't listed"], "atoms_that_move_A": [["Cl", 1.64]], "Cl_at_the_top": {"height_A": -0.14, "neighbours_A": {"Ir": [2.24, 2.24], "C": [2.49, 2.5]}, "next_atom_beyond_those_A": 2.82, "Voronoi_volume_A3": 17.4, "Bader_charge_e": -0.35}, "top_over_the_lowest_form_eV": {"r²SCAN+rVV10": 0.63}}, {"hop": 3, "between_forms": ["one that isn't listed", "one that isn't listed"], "atoms_that_move_A": [["Cl", 1.56]], "Cl_at_the_top": {"height_A": -0.14, "neighbours_A": {"Ir": [2.23, 2.24]}, "next_atom_beyond_those_A": 2.5, "Voronoi_volume_A3": 17.4, "Bader_charge_e": -0.35}, "top_over_the_lowest_form_eV": {"r²SCAN+rVV10": 0.65}}, {"hop": 4, "between_forms": ["C", "D"], "atoms_that_move_A": [["Cl", 1.57]], "Cl_at_the_top": {"height_A": -0.14, "neighbours_A": {"Ir": [2.23, 2.24], "C": [2.47, 2.6, 2.71]}, "next_atom_beyond_those_A": 2.84, "Voronoi_volume_A3": 17.4, "Bader_charge_e": -0.35}, "top_over_its_two_ends_eV": {"r²SCAN+rVV10": [0.59, 0.36]}, "top_over_the_lowest_form_eV": {"r²SCAN+rVV10": 0.65}}], "lowest_route_along_[-101]": {"hops_in_a_repeat": 8, "repeat_A": {"[-101]": 9.49, "[1-21]": 2.35}, "highest_hop": 4, "migration_barrier_eV": {"r²SCAN+rVV10": 0.65, "rev-vdW-DF2": 0.59, "RPBE+D4": 0.59}}, "lowest_route_along_[1-21]": {"hops_in_a_repeat": 8, "repeat_A": {"[-101]": 9.49, "[1-21]": 2.35}, "highest_hop": 4, "migration_barrier_eV": {"r²SCAN+rVV10": 0.65, "rev-vdW-DF2": 0.59, "RPBE+D4": 0.59}}}], "result": {"in the perfect crystal": {"carried_in_r²SCAN+rVV10_by": "Cl in place of Ir, with one Ir vacancy", "activation_energy_eV": {"r²SCAN+rVV10": 3.3, "rev-vdW-DF2": 3.19, "RPBE+D4": 4.2}}, "along [-101]": {"carried_in_r²SCAN+rVV10_by": "Cl as an interstitial, or on a site beside an interstitial Ir atom", "activation_energy_eV": {"r²SCAN+rVV10": 0.65, "rev-vdW-DF2": 0.59, "RPBE+D4": 0.59}}, "along [1-21]": {"carried_in_r²SCAN+rVV10_by": "Cl as an interstitial, or on a site beside an interstitial Ir atom", "activation_energy_eV": {"r²SCAN+rVV10": 0.65, "rev-vdW-DF2": 0.59, "RPBE+D4": 0.59}}, "segregation_energy_eV_negative_if_bound": {"r²SCAN+rVV10": -4.49, "rev-vdW-DF2": -4.19, "RPBE+D4": -4.48}, "easiest_top_over_the_lowest_state_in_the_perfect_crystal_eV": {"r²SCAN+rVV10": -3.83, "rev-vdW-DF2": -3.61, "RPBE+D4": -3.88}, "easiest_direction_less_the_perfect_crystal_eV": {"r²SCAN+rVV10": -2.65, "rev-vdW-DF2": -2.6, "RPBE+D4": -3.6}, "agreement": "The methods agree on the sign. In r²SCAN+rVV10, rev-vdW-DF2 and RPBE+D4 the activation energy is lower along the interface. They span 1.00 eV, or 28% of the largest.", "with_the_segregation_energy_counted": {"about": "That difference plus the segregation energy is the change in the activation energy of the flux of Cl, while it's dilute and in equilibrium with the perfect crystal. A strongly bound one soon fills its sites, and then gains less.", "easiest_direction_less_the_perfect_crystal_eV": {"r²SCAN+rVV10": -7.13, "rev-vdW-DF2": -6.79, "RPBE+D4": -8.08}, "agreement": "The methods agree on the sign. In r²SCAN+rVV10, rev-vdW-DF2 and RPBE+D4 that flux has a lower activation energy along the interface. They span 1.29 eV, or 16% of the largest."}, "log10_rates": {"about": "The common logarithm of (kT/h) exp(−E/kT), per second, with that activation energy as E. The prefactor is assumed, and entropies and correlation are left out, so it may be off by a few powers of ten.", "at_100_C": {"easiest direction": {"r²SCAN+rVV10": 4.1, "rev-vdW-DF2": 4.9, "RPBE+D4": 4.9, "spread": 0.8}, "perfect crystal": {"r²SCAN+rVV10": -31.7, "rev-vdW-DF2": -30.2, "RPBE+D4": -43.8, "spread": 13.6}}, "at_400_C": {"easiest direction": {"r²SCAN+rVV10": 8.3, "rev-vdW-DF2": 8.7, "RPBE+D4": 8.7, "spread": 0.4}, "perfect crystal": {"r²SCAN+rVV10": -11.6, "rev-vdW-DF2": -10.7, "RPBE+D4": -18.3, "spread": 7.6}}}}, "structures": {"of": "Cl as an interstitial, or on a site beside an interstitial Ir atom, at the interface, relaxed in r²SCAN+rVV10", "cell_A": [[9.4881, 2.3477, 0.0], [-6.7772, 7.0431, 0.0], [0.0, 0.0, 21.2201]], "interface_at_z_A": 10.61, "symbols": "C C C C C C C C C C C C C C C C C C C C C C C C C C C C C C C C Ir Ir Ir Ir Ir Ir Ir Ir Ir Ir Ir Ir Ir C C C C C C C C C C C C C C C C C C C C C C C C C C C C C C C C Ir Ir Ir Ir Ir Ir Ir Ir Ir Ir Ir Ir Ir Ir Ir Ir Ir Ir Ir Ir Ir Ir Ir Ir Ir Ir Ir Ir Ir Ir Ir Ir Ir Ir Ir Ir Ir Ir Ir Ir Ir Ir Ir Ir Ir Ir Ir Ir Ir Ir Ir Ir Ir Ir Ir Ir Ir Ir Ir Ir Ir Ir Ir Ir Ir Cl", "lowest_form_A": [[-4.4, 7.62, 15.68], [3.39, 1.55, 15.66], [-2.71, 5.86, 15.68], [-1.7, 6.84, 15.68], [-2.03, 8.21, 15.66], [5.76, 2.14, 15.66], [-1.02, 4.1, 15.68], [-0.0, 5.08, 15.68], [-0.34, 6.44, 15.68], [0.68, 7.42, 15.68], [0.34, 8.79, 15.68], [8.13, 2.73, 15.68], [0.68, 2.34, 15.68], [1.7, 3.31, 15.66], [1.36, 4.68, 15.66], [2.37, 5.66, 15.66], [2.03, 7.03, 15.68], [3.05, 8.01, 15.68], [2.71, 9.38, 15.7], [1.02, 0.97, 15.68], [3.05, 2.92, 15.64], [4.07, 3.9, 15.63], [3.73, 5.27, 15.64], [4.74, 6.25, 15.66], [4.4, 7.62, 15.68], [-4.07, 6.25, 15.68], [5.42, 3.51, 15.64], [6.44, 4.49, 15.66], [6.1, 5.86, 15.66], [-2.37, 4.49, 15.68], [7.79, 4.1, 15.68], [-0.68, 2.73, 15.68], [2.71, 9.38, 19.13], [-1.36, 2.33, 19.13], [-2.71, 4.68, 19.13], [-4.07, 7.03, 19.13], [1.35, 2.34, 19.13], [0.0, 4.69, 19.13], [-1.36, 7.03, 19.13], [4.06, 2.34, 19.13], [2.71, 4.69, 19.13], [1.36, 7.03, 19.13], [6.78, 2.33, 19.13], [5.42, 4.68, 19.13], [4.07, 7.03, 19.13], [-4.41, 7.62, 12.46], [-3.05, 7.23, 12.47], [-2.71, 5.86, 12.54], [-1.36, 5.47, 12.7], [-2.03, 8.2, 12.46], [-0.68, 7.81, 12.51], [-1.02, 4.09, 12.75], [0.34, 3.7, 12.77], [-0.34, 6.45, 12.66], [1.02, 6.06, 12.68], [0.34, 8.79, 12.47], [1.69, 8.4, 12.48], [0.68, 2.34, 12.61], [2.03, 1.95, 12.51], [1.36, 4.68, 12.72], [2.71, 4.29, 12.55], [2.03, 7.03, 12.54], [3.39, 6.64, 12.48], [2.71, 9.38, 12.47], [-5.42, 6.64, 12.45], [3.05, 2.92, 12.48], [4.4, 2.53, 12.42], [3.72, 5.27, 12.47], [5.08, 4.88, 12.43], [4.4, 7.62, 12.45], [-3.73, 4.88, 12.48], [5.42, 3.51, 12.42], [6.78, 3.12, 12.44], [6.1, 5.86, 12.48], [-2.03, 3.12, 12.58], [7.79, 4.1, 12.51], [-0.34, 1.36, 12.53], [-5.42, 6.25, 0.06], [-0.0, 1.56, 0.07], [-1.36, 3.9, 0.07], [-2.71, 6.25, 0.07], [2.71, 1.56, 0.07], [1.36, 3.9, 0.07], [-0.0, 6.26, 0.07], [5.42, 1.56, 0.07], [4.07, 3.9, 0.07], [2.71, 6.25, 0.07], [1.35, 8.6, 0.07], [6.78, 3.9, 0.07], [5.42, 6.25, 0.07], [-4.06, 5.47, 2.26], [1.35, 0.78, 2.26], [-0.0, 3.13, 2.26], [-1.35, 5.47, 2.26], [-2.71, 7.82, 2.26], [2.71, 3.13, 2.26], [1.35, 5.47, 2.26], [-0.0, 7.82, 2.26], [5.42, 3.12, 2.26], [4.07, 5.47, 2.26], [2.71, 7.82, 2.26], [8.13, 3.12, 2.26], [-2.71, 3.12, 2.26], [-2.72, 4.69, 4.48], [-4.08, 7.05, 4.46], [1.35, 2.34, 4.48], [-0.0, 4.69, 4.47], [-1.36, 7.04, 4.48], [4.07, 2.34, 4.48], [2.72, 4.69, 4.48], [1.36, 7.04, 4.48], [6.78, 2.34, 4.48], [5.42, 4.69, 4.48], [4.08, 7.05, 4.46], [2.71, 9.37, 4.46], [-1.36, 2.34, 4.48], [-1.36, 3.91, 6.65], [-2.71, 6.26, 6.67], [2.71, 1.56, 6.67], [1.36, 3.91, 6.66], [-0.0, 6.26, 6.65], [5.42, 1.56, 6.67], [4.07, 3.91, 6.67], [2.71, 6.26, 6.67], [1.35, 8.6, 6.67], [6.78, 3.91, 6.67], [5.42, 6.26, 6.67], [-5.42, 6.26, 6.66], [-0.0, 1.56, 6.68], [0.0, 3.02, 8.83], [-1.46, 5.52, 8.82], [-2.73, 7.83, 8.84], [2.75, 3.11, 8.84], [1.44, 5.54, 8.82], [-0.01, 7.87, 8.84], [5.42, 3.13, 8.85], [4.08, 5.48, 8.84], [2.72, 7.84, 8.83], [8.13, 3.11, 8.84], [-2.75, 3.1, 8.84], [-4.09, 5.48, 8.83], [1.36, 0.76, 8.84], [-0.0, 4.72, 10.37]], "top_of_the_easiest_route_A": [[-4.4, 7.62, 15.68], [3.39, 1.55, 15.66], [-2.71, 5.86, 15.68], [-1.7, 6.84, 15.68], [-2.03, 8.21, 15.66], [5.76, 2.14, 15.66], [-1.02, 4.1, 15.68], [0.0, 5.08, 15.68], [-0.34, 6.44, 15.68], [0.68, 7.42, 15.68], [0.34, 8.79, 15.68], [8.13, 2.73, 15.68], [0.68, 2.34, 15.68], [1.7, 3.31, 15.66], [1.36, 4.68, 15.66], [2.37, 5.66, 15.66], [2.03, 7.03, 15.68], [3.05, 8.01, 15.68], [2.71, 9.38, 15.7], [1.02, 0.97, 15.68], [3.05, 2.92, 15.64], [4.07, 3.9, 15.63], [3.73, 5.27, 15.64], [4.74, 6.25, 15.66], [4.4, 7.62, 15.68], [-4.07, 6.25, 15.68], [5.42, 3.51, 15.64], [6.44, 4.49, 15.66], [6.1, 5.86, 15.66], [-2.37, 4.49, 15.68], [7.79, 4.1, 15.68], [-0.68, 2.73, 15.68], [2.71, 9.38, 19.13], [-1.36, 2.33, 19.13], [-2.71, 4.68, 19.13], [-4.07, 7.03, 19.13], [1.35, 2.34, 19.13], [0.0, 4.69, 19.13], [-1.36, 7.03, 19.13], [4.06, 2.34, 19.13], [2.71, 4.69, 19.13], [1.36, 7.03, 19.13], [6.78, 2.33, 19.13], [5.42, 4.68, 19.13], [4.07, 7.03, 19.13], [-4.41, 7.61, 12.65], [-3.06, 7.22, 12.49], [-2.72, 5.85, 12.44], [-1.36, 5.46, 12.46], [-2.04, 8.2, 12.46], [-0.68, 7.81, 12.43], [-1.02, 4.09, 12.58], [0.33, 3.7, 12.71], [-0.34, 6.44, 12.44], [1.01, 6.04, 12.46], [0.33, 8.79, 12.49], [1.69, 8.4, 12.53], [0.67, 2.34, 12.89], [2.03, 1.94, 12.77], [1.35, 4.68, 12.56], [2.7, 4.28, 12.52], [2.03, 7.03, 12.46], [3.38, 6.64, 12.44], [2.7, 9.37, 12.69], [-5.43, 6.63, 12.62], [3.04, 2.92, 12.59], [4.4, 2.52, 12.48], [3.72, 5.26, 12.43], [5.08, 4.87, 12.43], [4.4, 7.62, 12.48], [-3.74, 4.87, 12.44], [5.42, 3.5, 12.44], [6.77, 3.11, 12.51], [6.09, 5.85, 12.44], [-2.04, 3.11, 12.56], [7.78, 4.09, 12.65], [-0.36, 1.35, 12.82], [-5.42, 6.25, 0.07], [-0.0, 1.55, 0.07], [-1.36, 3.9, 0.06], [-2.71, 6.25, 0.06], [2.71, 1.55, 0.07], [1.35, 3.9, 0.07], [-0.0, 6.25, 0.07], [5.42, 1.55, 0.07], [4.07, 3.9, 0.07], [2.71, 6.25, 0.06], [1.35, 8.6, 0.07], [6.78, 3.9, 0.07], [5.42, 6.25, 0.06], [-4.07, 5.47, 2.25], [1.35, 0.77, 2.26], [-0.0, 3.12, 2.26], [-1.36, 5.47, 2.25], [-2.71, 7.81, 2.26], [2.71, 3.12, 2.25], [1.35, 5.46, 2.25], [-0.0, 7.81, 2.26], [5.42, 3.12, 2.26], [4.06, 5.46, 2.25], [2.71, 7.81, 2.26], [8.13, 3.12, 2.26], [-2.71, 3.12, 2.25], [-2.73, 4.69, 4.45], [-4.07, 7.02, 4.47], [1.36, 2.34, 4.47], [-0.01, 4.68, 4.47], [-1.36, 7.03, 4.47], [4.07, 2.33, 4.47], [2.71, 4.68, 4.47], [1.35, 7.03, 4.47], [6.77, 2.33, 4.47], [5.42, 4.67, 4.48], [4.07, 7.01, 4.45], [2.71, 9.36, 4.47], [-1.37, 2.34, 4.47], [-1.37, 3.9, 6.65], [-2.71, 6.25, 6.66], [2.71, 1.55, 6.65], [1.35, 3.9, 6.66], [-0.01, 6.24, 6.67], [5.42, 1.55, 6.67], [4.06, 3.89, 6.66], [2.71, 6.24, 6.66], [1.36, 8.59, 6.66], [6.78, 3.89, 6.66], [5.42, 6.24, 6.65], [-5.43, 6.23, 6.65], [-0.0, 1.55, 6.62], [-0.05, 3.19, 8.78], [-1.37, 5.47, 8.83], [-2.68, 7.81, 8.84], [2.76, 3.15, 8.81], [1.36, 5.49, 8.83], [0.0, 7.81, 8.84], [5.42, 3.12, 8.84], [4.07, 5.47, 8.84], [2.71, 7.79, 8.82], [8.1, 3.09, 8.81], [-2.74, 3.12, 8.82], [-4.06, 5.44, 8.83], [1.41, 0.68, 8.77], [0.61, 1.88, 10.47]]}, "notes_on_the_results": {"doubts": ["For Cl in place of Ir, with one Ir vacancy, at the interface: in RPBE+D4, the program warns that its dispersion energy at its highest point along [-101] may not compare with other structures'.", "For Cl in place of Ir, with one Ir vacancy, at the interface: in RPBE+D4, the program warns that its dispersion energy at its highest point along [1-21] may not compare with other structures'.", "For Cl as an interstitial, or on a site beside an interstitial Ir atom, at the interface: in RPBE+D4, the program warns that its dispersion energy at its highest point along [-101] may not compare with other structures'.", "For Cl as an interstitial, or on a site beside an interstitial Ir atom, at the interface: in RPBE+D4, the program warns that its dispersion energy at its highest point along [1-21] may not compare with other structures'."]}, "run_times": ["r²SCAN+rVV10 stresses of the perfect crystal, for its lattice, in the DFT code (1 atoms): 8 s on 16 vCPUs (AMD EPYC).", "search for forms and paths on the learned potential PET-MAD, 22 runs (107 to 143 atoms): 2 to 853 s each on 8 vCPUs (AMD EPYC, Intel Xeon).", "search for forms and paths on the learned potential PET-MAD, 2 runs (141 to 143 atoms): 4,068 to 6,057 s each on 16 vCPUs (AMD EPYC).", "force constants on the learned potential PET-MAD, from which DFT's optimiser starts, 17 runs (141 to 143 atoms): 42 to 231 s each on 8 vCPUs (AMD EPYC, Intel Xeon).", "r²SCAN+rVV10 relaxations of forms, paths and saddles in the DFT code, 23 runs (141 to 143 atoms): 9 to 232 s each on one H100.", "r²SCAN+rVV10 single point, with a search for lower electronic states, in the DFT code, 24 runs (107 to 143 atoms): 41 to 64 s each on one H100.", "rev-vdW-DF2 stresses of the perfect crystal, for its lattice, in the DFT code (1 atoms): 9 s on 16 vCPUs (AMD EPYC).", "rev-vdW-DF2 single point, with a search for lower electronic states, in the DFT code, 13 runs (107 to 143 atoms): 19 to 27 s each on one H100.", "RPBE+D4 stresses of the perfect crystal, for its lattice, in the DFT code (1 atoms): 8 s on 16 vCPUs (AMD EPYC).", "RPBE+D4 single point, with a search for lower electronic states, in the DFT code, 13 runs (107 to 143 atoms): 18 to 30 s each on one H100.", "r²SCAN+rVV10 single point, with a search for lower electronic states, in the DFT code, 2 runs (108 to 142 atoms): 38 to 41 s each on one H200.", "rev-vdW-DF2 single point, with a search for lower electronic states, in the DFT code, 2 runs (108 to 142 atoms): 20 s each on one H200.", "RPBE+D4 single point, with a search for lower electronic states, in the DFT code, 2 runs (108 to 142 atoms): 16 to 23 s each on one H200.", "r²SCAN+rVV10 relaxations of forms, paths and saddles in the DFT code, 6 runs (107 to 108 atoms): 325 to 2,785 s each on 8 vCPUs (AMD EPYC 9755)."]}